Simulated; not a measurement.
{"material": "I-42m Ag₂ZnSnS₄(001) on I4₁/a AgTcO₄(001)", "family": "junctions of semiconductors and insulators", "design": {"substrate": "AgTcO4", "film": "Ag2ZnSnS4", "fit": 1}, "method": "One abrupt interface between two stoichiometric slabs in vacuum, at 0 K, with the film strained to the substrate. Indices are on the axes of each space group's standard setting. Each crystal was relaxed beforehand in r²SCAN+rVV10 in VASP. The learned potential PET-MAD ranked its faces and endings, and with D3 chose the arrangement, and but for magnetic metals and some other magnets set the film's thinning and inner displacements and each slab's far face, which DFT holds as they are. r²SCAN+rVV10 in our DFT code (PAW, 480 eV, dipole correction) relaxed up to 6 Å on each side of the interface, and the same atoms of each slab alone, for up to three pairs of endings. The values are those of the pair with the highest work of separation less the cost of its two cuts, which is the potential's less what the bare slabs gain in DFT. Band edges are those of the unstrained bulk crystals in HSE06, plus any spin–orbit shift from r²SCAN in VASP, lined up by the atoms' potentials in each slab's middle, and followed to the interface along any field there.", "check_against_measurements": {"summary": "The valence offsets were compared with published measurements on 103 pairs, whatever face was measured, and the conduction offsets on 40, many of them derived from measured gaps. They were 0.91 and 0.93 eV off (root mean square). Half of the valence offsets were within 0.38 eV, but 19 missed by over 1 eV, and the worst by 3.9 eV. Sorted afterwards, those with a face that is said to be made neutral by a partly filled plane, or with a warning of a field, did no better than predicting no change, and those with a gap of over 6 eV were about 1.2 eV off. The work and the dipole are unchecked. About a fifth of the library was added after this comparison: most of its magnets, ordered alloys and semimetals, every crystal of over 24 atoms, and those with Pr, Nd or a noble gas.", "properties": {"valence offset": {"bar": "missed, with a mean error in a change of 0.92 eV, against a bar of 0.35 and 1.76 for predicting no change", "least_change_taken_as_resolved": "0.95 eV"}, "conduction offset": {"bar": "missed, with a mean error in a change of 0.70 eV, against a bar of 0.35 and 1.42 for predicting no change", "least_change_taken_as_resolved": "0.95 eV"}}}, "warnings": ["Nothing tests how far the two crystals would react in time, or whether this interface could be grown. Other faces, endings or oxygen contents can give very different values."], "caution": "Some of these results are doubtful; see the notes after them.", "substrate": {"formula": "AgTcO4", "space_group": "I4_1/a", "lattice_lengths_A": [5.227, 5.227, 11.446], "face": "(001)", "cells_in_the_ending": 1, "outer_planes_before_relaxing": "O₂, AgTc at 1.0 Å, O₂ at 1.9 Å, O₂ at 2.9 Å", "on_the_relaxed_bare_face": "each element's outermost atom lies at a depth of 0.0 Å for O, 1.0 Å for Tc and 1.1 Å for Ag", "hse06_gap_eV": 2.52, "r2scan_rvv10_gap_without_spin_orbit_coupling_eV": 1.58, "spin_orbit_coupling_included": true, "bare_ionisation_energy_eV": 7.93, "bare_electron_affinity_eV": 5.42}, "film": {"formula": "Ag2ZnSnS4", "space_group": "I-42m", "lattice_lengths_A": [5.451, 5.451, 12.152], "face": "(001)", "cells_in_the_ending": 1, "outer_planes_before_relaxing": "Ag, S₂ at 1.6 Å (the cut goes through a plane of Ag₂, and leaves it partly filled, with Ag)", "on_the_relaxed_bare_face": "each element's outermost atom lies at a depth of 0.0 Å for Ag, 0.5 Å for S, 2.0 Å for Zn and 2.1 Å for Sn", "note": "The lattice lengths are the unstrained crystal's, and the bare levels the strained film's.", "hse06_gap_eV": 1.32, "r2scan_rvv10_gap_without_spin_orbit_coupling_eV": 0.64, "spin_orbit_coupling_included": true, "bare_ionisation_energy_eV": 5.44, "bare_electron_affinity_eV": 4.11}, "fit": "1 cell of Ag₂ZnSnS₄(001) on 1 of AgTcO₄(001), with [100] along [100], in 27.3 Å² and 80 atoms; the film is strained by −4.1% and −4.1% in the plane and +4.8% along its normal", "values": {"valence_offset_eV": 1.72, "conduction_offset_eV": 0.53, "work_of_separation_J_per_m2": 0.52, "shortest_distance_across_A": 2.39, "interface_dipole_eV": -0.78, "alignment": "staggered (type II), with the lower conduction edge in AgTcO₄ and the higher valence edge in Ag₂ZnSnS₄"}, "standard_errors": {}, "definitions": {"valence_offset_eV": "The film's valence edge less the substrate's.", "conduction_offset_eV": "The film's conduction edge less the substrate's.", "work_of_separation_J_per_m2": "The energy to part the interface into two relaxed slabs, with the film still strained.", "shortest_distance_across_A": "The shortest distance between an atom of the substrate and one of the film.", "interface_dipole_eV": "How far joining raises the film's levels against the substrate's, from where a common vacuum level puts them."}, "search": ["the learned potential PET-MAD, with D3's dispersion, relaxed 32 placings, and has a work of separation of 0.61 J/m² for this one", "AgTcO₄ ends, before relaxing and in one cell of its face, in O₂, AgTc at 1.0 Å, O₂ at 1.9 Å, O₂ at 2.9 Å", "Ag₂ZnSnS₄ ends, before relaxing and in one cell of its face, in Ag, S₂ at 1.6 Å (the cut goes through a plane of Ag₂, and leaves it partly filled, with Ag)"], "other_endings": [], "bonding": "shortest distance across 2.39 Å (Ag–O, the film's atom first); contacts within 1.17 times their covalent radii and 0.7 Å of both atoms' shortest: Ag–O 7.3 per nm² at 2.39–2.40 Å", "structure": {"cell_A": [[5.227, 0.0, 0.0], [0.0, 5.227, 0.0], [0.0, 0.0, 61.44]], "symbols": "O O Ag Tc O O O O Ag Tc O O O O Ag Tc O O O O Ag Tc O O O O Ag Tc O O O O Ag Tc O O O O Ag Tc O O O O Ag Tc O O Ag S S Zn Sn S S Ag Ag S S Zn Sn S S Ag Ag S S Zn Sn S S Ag Ag S S Zn Sn S S Ag", "substrate_atoms": 48, "positions_from_the_learned_potential_A": [[3.76, 0.84, 6.94], [1.46, 4.39, 6.94], [5.22, 2.61, 8.03], [2.61, 5.23, 7.89], [1.78, 1.2, 8.84], [3.44, 4.03, 8.84], [0.77, 4.01, 9.93], [4.45, 1.23, 9.93], [2.61, 2.61, 10.81], [5.23, 0.0, 10.87], [4.01, 4.47, 11.83], [1.22, 0.76, 11.83], [1.23, 3.34, 12.82], [4.0, 1.88, 12.82], [2.61, 0.0, 13.78], [0.0, 2.61, 13.78], [4.5, 3.84, 14.75], [0.73, 1.39, 14.75], [3.34, 1.39, 15.68], [1.88, 3.84, 15.68], [0.0, 0.0, 16.65], [2.61, 2.61, 16.65], [1.39, 1.88, 17.61], [3.84, 3.34, 17.61], [3.84, 0.73, 18.54], [1.39, 4.5, 18.54], [0.0, 2.61, 19.51], [2.61, 0.0, 19.51], [1.88, 1.23, 20.47], [3.34, 4.0, 20.47], [0.73, 4.0, 21.4], [4.5, 1.23, 21.4], [2.61, 2.61, 22.37], [0.0, 0.0, 22.37], [4.0, 4.5, 23.33], [1.23, 0.73, 23.33], [1.22, 3.37, 24.35], [4.01, 1.86, 24.35], [2.61, 5.22, 25.29], [0.0, 2.61, 25.3], [4.45, 3.83, 26.26], [0.79, 1.41, 26.27], [3.43, 1.39, 27.29], [1.81, 3.84, 27.32], [0.01, 5.23, 28.17], [2.63, 2.61, 28.21], [1.46, 1.78, 29.19], [3.81, 3.43, 29.18], [2.66, 5.2, 54.5], [4.25, 3.66, 53.96], [1.08, 1.54, 53.96], [0.05, 5.21, 52.54], [2.66, 2.59, 52.45], [4.02, 1.21, 51.01], [1.32, 3.98, 51.01], [0.05, 2.6, 49.29], [2.66, 5.21, 49.29], [1.39, 1.34, 47.57], [3.93, 3.86, 47.57], [2.65, 2.6, 46.11], [0.04, 5.22, 46.11], [1.39, 3.88, 44.65], [3.92, 1.34, 44.65], [2.66, 5.22, 42.93], [0.05, 2.6, 42.93], [4.0, 3.95, 41.21], [1.31, 1.24, 41.2], [0.04, 5.22, 39.74], [2.65, 2.6, 39.74], [4.01, 1.26, 38.28], [1.3, 3.95, 38.29], [0.05, 2.6, 36.56], [2.66, 5.21, 36.56], [1.4, 1.37, 34.86], [3.93, 3.84, 34.86], [2.66, 2.61, 33.34], [0.05, 5.22, 33.41], [1.58, 4.1, 31.94], [3.74, 1.11, 31.94], [0.02, 2.63, 30.9]], "relaxed_positions_A": [[3.76, 0.84, 6.94], [1.46, 4.39, 6.94], [5.22, 2.61, 8.03], [2.61, 5.23, 7.89], [1.78, 1.2, 8.84], [3.44, 4.03, 8.84], [0.77, 4.01, 9.93], [4.45, 1.23, 9.93], [2.61, 2.61, 10.81], [5.23, 0.0, 10.87], [4.01, 4.47, 11.83], [1.22, 0.76, 11.83], [1.23, 3.34, 12.82], [4.0, 1.88, 12.82], [2.61, 0.0, 13.78], [0.0, 2.61, 13.78], [4.5, 3.84, 14.75], [0.73, 1.39, 14.75], [3.34, 1.39, 15.68], [1.88, 3.84, 15.68], [0.0, 0.0, 16.65], [2.61, 2.61, 16.65], [1.39, 1.88, 17.61], [3.84, 3.34, 17.61], [3.84, 0.73, 18.54], [1.39, 4.5, 18.54], [0.0, 2.61, 19.51], [2.61, 0.0, 19.51], [1.88, 1.23, 20.47], [3.34, 4.0, 20.47], [0.73, 4.0, 21.4], [4.5, 1.23, 21.4], [2.61, 2.61, 22.37], [0.0, 0.0, 22.37], [4.0, 4.5, 23.33], [1.23, 0.73, 23.33], [1.23, 3.37, 24.33], [4.01, 1.86, 24.33], [2.62, 5.23, 25.28], [0.01, 2.61, 25.29], [4.46, 3.83, 26.25], [0.79, 1.4, 26.24], [3.44, 1.38, 27.25], [1.81, 3.84, 27.27], [0.01, 5.23, 28.14], [2.63, 2.61, 28.17], [1.46, 1.79, 29.15], [3.8, 3.42, 29.15], [2.66, 5.21, 54.5], [4.25, 3.66, 53.96], [1.08, 1.54, 53.96], [0.05, 5.21, 52.53], [2.66, 2.6, 52.44], [4.02, 1.22, 51.01], [1.32, 3.98, 51.01], [0.05, 2.61, 49.29], [2.66, 5.22, 49.29], [1.39, 1.34, 47.57], [3.93, 3.86, 47.57], [2.65, 2.61, 46.11], [0.04, 5.22, 46.11], [1.39, 3.88, 44.65], [3.92, 1.34, 44.65], [2.66, 5.22, 42.93], [0.05, 2.6, 42.93], [4.0, 3.96, 41.2], [1.31, 1.25, 41.2], [0.04, 5.22, 39.74], [2.65, 2.61, 39.74], [4.01, 1.27, 38.28], [1.3, 3.96, 38.28], [0.05, 2.61, 36.56], [2.66, 5.22, 36.56], [1.39, 1.37, 34.84], [3.93, 3.84, 34.84], [2.66, 2.61, 33.33], [0.05, 5.22, 33.4], [1.58, 4.11, 31.92], [3.74, 1.11, 31.91], [0.02, 2.63, 30.89]], "largest_force_eV_per_A": 0.025}, "notes_on_the_results": {"known_limit": "Our DFT code often warns that a k-mesh, which is shifted off Γ, lacks the crystal's symmetry. For 107 bulk crystals with that warning, the HSE06 gaps were within 0.1 eV of VASP's. Its effect on the slabs is untested. ", "warnings": ["Ag₂ZnSnS₄'s bare levels, and so the dipole, are those of its partly filled plane, and may be far from a real surface's. So may the line-up, where the crystals hardly bond."]}, "run_times": ["structure search with the learned potential PET-MAD and D3 (80 atoms): 146 s on 16 vCPUs (Intel Xeon).", "r²SCAN+rVV10 potentials and edges of a bulk crystal in our DFT code, 2 runs (8 to 12 atoms): 5 to 7 s each on 16 vCPUs (AMD EPYC).", "HSE06 band edges of a bulk crystal in our DFT code, 2 runs (8 to 12 atoms): 12 to 22 s each on 16 vCPUs (AMD EPYC, Intel Xeon).", "r²SCAN+rVV10 relaxation of a slab in our DFT code, 3 runs (32 to 80 atoms): 34 to 140 s each on 16 vCPUs (AMD EPYC, Intel Xeon).", "r²SCAN+rVV10 single point of a slab in our DFT code, 3 runs (32 to 80 atoms): 18 to 114 s each on 16 vCPUs (AMD EPYC, Intel Xeon)."]}